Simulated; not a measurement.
{"material": "amorphous Si₈₁Y₁₉ oxynitride with 34% N", "family": "silicate, aluminate and oxynitride glasses", "design": {"Al": 0, "Mg": 0, "Sr": 0, "La": 0, "Y": 19, "Sc": 0, "Ta": 0, "Ti": 0, "nitrogen": 34}, "nominal_atomic_percent": {"Si": 30.82, "Y": 7.23, "O": 40.89, "N": 21.06}, "method": "One small cell of this glass, which a learned potential quenched from the melt. r²SCAN in the DFT code relaxed the atoms without spin, in a cell whose volume the potential had set, and HSE06 was run on the result. A gap lies between a cell's highest filled and lowest empty levels at Γ, so tail and defect states count. The formation energy is from the elements' crystals and O₂ and N₂ molecules, with no correction. The quench is many orders of magnitude faster than any real melt's, and the glass has no hydrogen or pores, so a deposited film may be denser or lighter. This composition may crystallise, unmix or lose nitrogen when it is really melted.", "check_against_measurements": "None of these values has been checked against measurements.", "atoms_in_the_cell": {"N": 16, "O": 31, "Si": 23, "Y": 6}, "shows_crystalline_order": false, "formation_energy_ev_per_atom": -2.347, "r2scan_gap_ev": 3.089, "hse06_gap_ev": 3.953, "relaxation": {"converged": true, "steps": 10, "energy_change_ev": -0.154, "largest_force_left_ev_per_angstrom": 0.058}, "structure_from_the_learned_potential": {"cubic_cell_side_angstrom": 9.955, "positions_angstrom": {"N": [[2.123, 9.81, 4.796], [5.617, 8.839, 8.911], [0.49, 4.761, 4.921], [4.857, 2.138, 1.424], [3.284, 9.535, 1.514], [9.826, 9.92, 2.85], [6.689, 5.293, 7.571], [2.658, 8.685, 8.791], [3.692, 6.944, 0.622], [6.896, 6.699, 0.273], [2.233, 1.827, 2.722], [1.276, 5.567, 9.365], [7.145, 5.041, 2.408], [5.456, 7.513, 2.728], [0.244, 7.521, 4.34], [3.168, 7.487, 3.664]], "O": [[8.327, 4.287, 9.683], [8.62, 3.444, 6.431], [8.459, 8.133, 8.511], [7.602, 2.764, 3.597], [2.877, 4.529, 1.525], [4.816, 8.891, 5.192], [1.945, 1.284, 9.529], [7.857, 9.333, 0.766], [4.149, 4.367, 6.483], [1.757, 7.156, 6.135], [5.853, 4.05, 9.868], [0.581, 3.757, 2.11], [8.025, 9.251, 4.708], [9.095, 1.659, 0.704], [5.225, 6.405, 5.421], [5.43, 3.735, 4.355], [3.333, 3.455, 9.206], [4.148, 0.319, 6.903], [5.11, 1.715, 8.736], [4.335, 6.586, 7.971], [2.86, 4.085, 4.009], [8.203, 7.465, 2.663], [3.571, 2.084, 5.478], [9.25, 6.127, 6.79], [7.548, 5.203, 4.987], [0.265, 1.947, 4.83], [6.771, 0.718, 7.02], [1.052, 3.042, 7.189], [1.25, 6.616, 1.819], [4.554, 0.759, 3.678], [0.569, 9.246, 0.344]], "Si": [[4.081, 7.792, 9.058], [0.265, 3.348, 5.807], [2.196, 9.712, 0.09], [5.089, 5.688, 6.886], [3.818, 7.905, 2.042], [3.99, 3.601, 5.027], [8.997, 8.574, 3.654], [9.311, 0.107, 1.133], [7.231, 8.295, 9.522], [6.878, 4.229, 3.853], [4.654, 2.874, 9.889], [2.142, 3.555, 2.612], [3.805, 1.102, 2.26], [1.141, 0.91, 3.746], [4.784, 7.538, 4.341], [6.983, 5.173, 9.326], [8.016, 5.016, 6.529], [3.868, 0.33, 5.151], [1.906, 8.087, 4.657], [6.801, 6.69, 2.023], [2.255, 5.896, 0.742], [0.443, 6.279, 5.584], [5.501, 0.312, 7.899]], "Y": [[9.639, 5.611, 2.817], [2.935, 2.045, 7.678], [7.809, 1.275, 5.284], [7.288, 2.845, 1.324], [0.597, 7.479, 8.542], [0.614, 3.45, 9.634]]}}, "structure_relaxed_by_dft": {"cubic_cell_side_angstrom": 9.955, "positions_angstrom": {"N": [[2.118, 9.798, 4.779], [5.64, 8.837, 8.903], [0.522, 4.736, 4.928], [4.832, 2.172, 1.417], [3.305, 9.547, 1.534], [9.81, 9.903, 2.854], [6.676, 5.296, 7.567], [2.685, 8.762, 8.79], [3.675, 6.968, 0.623], [6.888, 6.704, 0.271], [2.237, 1.824, 2.762], [1.272, 5.632, 9.37], [7.075, 5.038, 2.416], [5.455, 7.541, 2.725], [0.234, 7.507, 4.343], [3.168, 7.48, 3.651]], "O": [[8.324, 4.309, 9.678], [8.617, 3.445, 6.433], [8.476, 8.139, 8.498], [7.615, 2.78, 3.584], [2.812, 4.412, 1.383], [4.769, 8.87, 5.196], [1.964, 1.331, 9.663], [7.863, 9.323, 0.757], [4.095, 4.423, 6.461], [1.764, 7.154, 6.126], [5.842, 4.042, 9.853], [0.565, 3.75, 2.158], [8.004, 9.209, 4.719], [9.091, 1.663, 0.733], [5.249, 6.401, 5.395], [5.471, 3.661, 4.46], [3.351, 3.463, 9.085], [4.219, 0.356, 6.857], [5.064, 1.672, 8.759], [4.327, 6.622, 7.955], [2.949, 4.145, 3.916], [8.193, 7.455, 2.656], [3.485, 2.106, 5.47], [9.262, 6.108, 6.793], [7.575, 5.21, 4.968], [0.225, 1.918, 4.855], [6.828, 0.748, 7.066], [1.047, 3.012, 7.202], [1.31, 6.529, 1.903], [4.587, 0.785, 3.695], [0.579, 9.249, 0.346]], "Si": [[4.098, 7.827, 9.06], [0.261, 3.328, 5.825], [2.204, 9.734, 0.133], [5.069, 5.71, 6.869], [3.818, 7.918, 2.049], [3.97, 3.605, 5.037], [8.977, 8.554, 3.65], [9.312, 0.107, 1.126], [7.247, 8.289, 9.498], [6.863, 4.221, 3.864], [4.623, 2.885, 9.864], [2.142, 3.551, 2.6], [3.819, 1.115, 2.278], [1.122, 0.904, 3.744], [4.77, 7.529, 4.327], [6.968, 5.171, 9.333], [8.01, 5.015, 6.522], [3.871, 0.339, 5.143], [1.897, 8.074, 4.636], [6.779, 6.686, 2.018], [2.272, 5.897, 0.75], [0.452, 6.258, 5.587], [5.532, 0.324, 7.9]], "Y": [[9.646, 5.591, 2.831], [2.892, 1.918, 7.717], [7.783, 1.253, 5.269], [7.277, 2.839, 1.313], [0.633, 7.517, 8.496], [0.705, 3.509, 9.661]]}}, "run_times": ["a learned potential's quench at 7 K/ps in LAMMPS, 4 melts to a run, 4 runs (397 to 402 atoms): 3,267 to 5,475 s each on 4 vCPUs (AMD EPYC, Intel Xeon).", "a learned potential's quench of 6 small cells in LAMMPS (84 atoms): 201 s on 4 vCPUs (AMD EPYC).", "r²SCAN relaxation, 6 runs (76 to 84 atoms): 16 to 48 s each on 16 vCPUs (AMD EPYC).", "r²SCAN single point, 6 runs (76 to 84 atoms): 6 to 17 s each on 16 vCPUs (AMD EPYC, Intel Xeon).", "HSE06 single point, 6 runs (76 to 84 atoms): 13 to 42 s each on 16 vCPUs (AMD EPYC, Intel Xeon)."]}